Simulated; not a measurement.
{"material": "R-3c MgCO₃(10-14) on R-3c AlF₃(10-14)", "family": "junctions of semiconductors and insulators", "design": {"substrate": "AlF3", "film": "MgCO3", "fit": 1}, "method": "One abrupt interface between two stoichiometric slabs in vacuum, at 0 K, with the film strained to the substrate. Indices are on the axes of each space group's standard setting. Each crystal was relaxed beforehand in r²SCAN+rVV10 in VASP. The learned potential PET-MAD ranked its faces and endings, and with D3 chose the arrangement, and but for magnetic metals and some other magnets set the film's thinning and inner displacements and each slab's far face, which DFT holds as they are. r²SCAN+rVV10 in our DFT code (PAW, 480 eV, dipole correction) relaxed up to 6 Å on each side of the interface, and the same atoms of each slab alone, for up to three pairs of endings. The values are those of the pair with the highest work of separation less the cost of its two cuts, which is the potential's less what the bare slabs gain in DFT. Band edges are those of the unstrained bulk crystals in HSE06, plus any spin–orbit shift from r²SCAN in VASP, lined up by the atoms' potentials in each slab's middle, and followed to the interface along any field there.", "check_against_measurements": {"summary": "The valence offsets were compared with published measurements on 103 pairs, whatever face was measured, and the conduction offsets on 40, many of them derived from measured gaps. They were 0.91 and 0.93 eV off (root mean square). Half of the valence offsets were within 0.38 eV, but 19 missed by over 1 eV, and the worst by 3.9 eV. Sorted afterwards, those with a face that is said to be made neutral by a partly filled plane, or with a warning of a field, did no better than predicting no change, and those with a gap of over 6 eV were about 1.2 eV off. The work and the dipole are unchecked. About a fifth of the library was added after this comparison: most of its magnets, ordered alloys and semimetals, every crystal of over 24 atoms, and those with Pr, Nd or a noble gas.", "properties": {"valence offset": {"bar": "missed, with a mean error in a change of 0.92 eV, against a bar of 0.35 and 1.76 for predicting no change", "least_change_taken_as_resolved": "0.95 eV"}, "conduction offset": {"bar": "missed, with a mean error in a change of 0.70 eV, against a bar of 0.35 and 1.42 for predicting no change", "least_change_taken_as_resolved": "0.95 eV"}}}, "known_limit": "Our DFT code often warns that a k-mesh, which is shifted off Γ, lacks the crystal's symmetry. For 107 bulk crystals with that warning, the HSE06 gaps were within 0.1 eV of VASP's. Its effect on the slabs is untested.", "warnings": ["Nothing tests how far the two crystals would react in time, or whether this interface could be grown. Other faces, endings or oxygen contents can give very different values."], "substrate": {"formula": "AlF3", "space_group": "R-3c", "lattice_lengths_A": [4.795, 4.795, 12.48], "face": "(10-14)", "cells_in_the_ending": 1, "outer_planes_before_relaxing": "F₂, Al₂F₂ at 1.0 Å, F₂ at 2.0 Å, F₂ at 2.5 Å", "on_the_relaxed_bare_face": "each element's outermost atom lies at a depth of 0.0 Å for F and 1.5 Å for Al", "hse06_gap_eV": 10.75, "r2scan_rvv10_gap_without_spin_orbit_coupling_eV": 9.22, "spin_orbit_coupling_included": false, "bare_ionisation_energy_eV": 14.09, "bare_electron_affinity_eV": 3.34}, "film": {"formula": "MgCO3", "space_group": "R-3c", "lattice_lengths_A": [4.619, 4.619, 14.78], "face": "(10-14)", "cells_in_the_ending": 1, "outer_planes_before_relaxing": "O₂, Mg₂C₂O₂ at 0.8 Å, O₂ at 1.5 Å, O₂ at 2.7 Å", "on_the_relaxed_bare_face": "each element's outermost atom lies at a depth of 0.0 Å for O, 0.7 Å for C and 0.9 Å for Mg", "note": "The lattice lengths are the unstrained crystal's, and the bare levels the strained film's.", "hse06_gap_eV": 7.15, "r2scan_rvv10_gap_without_spin_orbit_coupling_eV": 5.78, "spin_orbit_coupling_included": false, "bare_ionisation_energy_eV": 8.77, "bare_electron_affinity_eV": 1.62}, "fit": "1 cell of MgCO₃(10-14) on 1 of AlF₃(10-14), with [1-210] along [1-210], in 33.2 Å² and 134 atoms; the film is strained by +3.8% and −4.6% in the plane and +1.3% along its normal", "values": {"valence_offset_eV": 1.82, "conduction_offset_eV": -1.77, "work_of_separation_J_per_m2": 1.82, "shortest_distance_across_A": 1.94, "interface_dipole_eV": -3.49, "alignment": "straddling (type I), with the lower conduction edge in MgCO₃ and the higher valence edge in MgCO₃"}, "standard_errors": {}, "definitions": {"valence_offset_eV": "The film's valence edge less the substrate's.", "conduction_offset_eV": "The film's conduction edge less the substrate's.", "work_of_separation_J_per_m2": "The energy to part the interface into two relaxed slabs, with the film still strained.", "shortest_distance_across_A": "The shortest distance between an atom of the substrate and one of the film.", "interface_dipole_eV": "How far joining raises the film's levels against the substrate's, from where a common vacuum level puts them."}, "search": ["the learned potential PET-MAD, with D3's dispersion, relaxed 48 placings of 3 pairs of endings, and has a work of separation of 1.72 J/m² for this one", "AlF₃ ends, before relaxing and in one cell of its face, in F₂, Al₂F₂ at 1.0 Å, F₂ at 2.0 Å, F₂ at 2.5 Å", "MgCO₃ ends, before relaxing and in one cell of its face, in O₂, Mg₂C₂O₂ at 0.8 Å, O₂ at 1.5 Å, O₂ at 2.7 Å"], "other_endings": ["in the same DFT with AlF₃ ending in F, F at 0.5 Å, Al₂F₂ at 1.5 Å, F₂ at 2.5 Å (the cut goes through a plane of F₂, and leaves it partly filled, with F), which ranks 0.74 J/m² behind: valence offset +1.94 eV, conduction offset −1.65 eV, dipole −3.38 eV and work of separation 1.08 J/m², with a bare ionisation energy of 14.10 eV for AlF₃ and Mg–F nearest across (its joined cell's furthest atom, of F, moved 0.78 Å; less sure, for a rearranged bare slab)", "in the same DFT with AlF₃ ending in F₂, Al₂F₂ at 1.5 Å, F₂ at 2.5 Å, F₂ at 3.0 Å, which ranks 1.15 J/m² behind: valence offset +6.43 eV, conduction offset +2.84 eV, dipole +1.12 eV and work of separation 0.66 J/m², with a bare ionisation energy of 14.09 eV for AlF₃ and Mg–F nearest across (its joined cell's furthest atom, of F, moved 1.76 Å; less sure, for a rearranged joined cell and a rearranged bare slab)"], "bonding": "shortest distance across 1.94 Å (Mg–F, the film's atom first); contacts within 1.17 times their covalent radii and 0.7 Å of both atoms' shortest: Mg–F 6.0 per nm² at 1.94 Å, O–Al 6.0 per nm² at 1.95 Å", "structure": {"cell_A": [[4.795, 0.0, 0.0], [0.0, 6.925, 0.0], [0.0, 0.0, 51.84]], "symbols": "F F Al Al F F F F F F Al Al F F F F F F Al Al F F F F F F Al Al F F F F F F Al Al F F F F F F Al Al F F F F F F Al Al F F F F F F Al Al F F F F O O Mg Mg C C O O O O O O Mg Mg C C O O O O O O Mg Mg C C O O O O O O Mg Mg C C O O O O O O Mg Mg C C O O O O O O Mg Mg C C O O O O O O Mg Mg C C O O O O", "substrate_atoms": 64, "positions_from_the_learned_potential_A": [[3.12, 4.71, 6.55], [1.64, 1.26, 6.57], [2.35, 1.04, 8.04], [2.44, 4.5, 8.03], [2.9, 2.76, 8.14], [1.91, 6.22, 8.14], [0.92, 4.08, 8.9], [3.87, 0.62, 8.9], [1.4, 1.33, 9.51], [3.39, 4.8, 9.5], [0.02, 4.33, 10.46], [4.77, 0.87, 10.46], [0.5, 6.07, 10.48], [4.29, 2.61, 10.48], [3.32, 0.45, 11.43], [1.47, 3.91, 11.43], [3.86, 4.59, 11.98], [0.93, 1.13, 11.98], [2.4, 0.71, 12.96], [2.4, 4.18, 12.96], [2.88, 2.44, 12.96], [1.91, 5.91, 12.96], [0.96, 3.77, 13.95], [3.84, 0.31, 13.95], [1.44, 0.98, 14.46], [3.35, 4.44, 14.46], [4.8, 4.03, 15.45], [4.8, 0.57, 15.45], [0.48, 5.76, 15.45], [4.31, 2.3, 15.45], [3.35, 0.16, 16.45], [1.44, 3.63, 16.45], [3.84, 4.3, 16.95], [0.96, 0.83, 16.95], [2.4, 0.43, 17.95], [2.4, 3.89, 17.95], [2.88, 2.16, 17.95], [1.91, 5.62, 17.95], [0.96, 3.48, 18.94], [3.84, 0.02, 18.94], [1.44, 0.69, 19.45], [3.35, 4.15, 19.45], [4.8, 3.75, 20.44], [4.8, 0.29, 20.44], [0.48, 5.48, 20.44], [4.31, 2.02, 20.44], [3.33, 6.81, 21.41], [1.47, 3.34, 21.41], [3.85, 4.01, 21.95], [0.94, 0.55, 21.95], [2.38, 0.13, 22.95], [2.42, 3.59, 22.95], [2.89, 1.85, 22.95], [1.91, 5.32, 22.95], [0.93, 3.16, 23.84], [3.87, 6.62, 23.84], [1.41, 0.38, 24.48], [3.38, 3.84, 24.48], [0.09, 3.38, 25.41], [4.71, 6.84, 25.41], [0.59, 5.14, 25.41], [4.21, 1.68, 25.41], [3.24, 6.21, 26.2], [1.56, 2.75, 26.2], [4.02, 1.26, 45.29], [0.78, 4.72, 45.29], [2.37, 5.71, 44.42], [2.43, 2.25, 44.42], [0.06, 3.97, 44.59], [4.74, 0.51, 44.59], [3.55, 4.0, 44.67], [1.25, 0.53, 44.67], [0.62, 3.14, 43.76], [4.18, 6.6, 43.76], [1.73, 5.39, 42.52], [3.07, 1.93, 42.52], [0.01, 2.88, 41.78], [4.79, 6.35, 41.78], [2.41, 1.14, 41.75], [2.39, 4.6, 41.75], [1.12, 1.14, 41.77], [3.68, 4.61, 41.77], [3.05, 0.36, 40.96], [1.75, 3.82, 40.96], [4.14, 2.57, 39.81], [0.66, 6.04, 39.81], [2.4, 0.1, 39.0], [2.4, 3.56, 39.0], [4.79, 5.3, 39.0], [0.01, 1.83, 39.0], [3.49, 5.29, 38.99], [1.3, 1.83, 39.0], [0.66, 4.55, 38.19], [4.15, 1.09, 38.19], [1.75, 6.69, 37.06], [3.05, 3.24, 37.06], [0.0, 4.22, 36.25], [0.0, 0.76, 36.25], [2.39, 2.5, 36.25], [2.41, 5.95, 36.25], [1.1, 2.49, 36.24], [3.7, 5.95, 36.25], [3.06, 1.75, 35.44], [1.75, 5.21, 35.44], [4.14, 3.89, 34.31], [0.66, 0.44, 34.31], [2.4, 1.42, 33.5], [2.4, 4.88, 33.5], [4.79, 6.62, 33.5], [0.01, 3.15, 33.5], [3.49, 6.61, 33.49], [1.3, 3.15, 33.5], [0.66, 5.87, 32.69], [4.15, 2.41, 32.69], [1.75, 1.16, 31.52], [3.05, 4.62, 31.52], [4.79, 5.58, 30.74], [0.0, 2.11, 30.74], [2.4, 3.85, 30.73], [2.4, 0.38, 30.73], [1.11, 3.85, 30.73], [3.69, 0.38, 30.73], [3.05, 3.07, 29.94], [1.75, 6.54, 29.94], [4.11, 5.28, 28.77], [0.69, 1.82, 28.77], [2.38, 2.81, 27.96], [2.41, 6.28, 27.96], [0.02, 1.08, 27.98], [4.78, 4.54, 27.98], [3.54, 1.1, 28.0], [1.26, 4.56, 28.0], [0.67, 0.29, 27.17], [4.13, 3.75, 27.16]], "relaxed_positions_A": [[3.12, 4.71, 6.55], [1.64, 1.26, 6.57], [2.35, 1.04, 8.04], [2.44, 4.5, 8.03], [2.9, 2.76, 8.14], [1.91, 6.22, 8.14], [0.92, 4.08, 8.9], [3.87, 0.62, 8.9], [1.4, 1.33, 9.51], [3.39, 4.8, 9.5], [0.02, 4.33, 10.46], [4.77, 0.87, 10.46], [0.5, 6.07, 10.48], [4.29, 2.61, 10.48], [3.32, 0.45, 11.43], [1.47, 3.91, 11.43], [3.86, 4.59, 11.98], [0.93, 1.13, 11.98], [2.4, 0.71, 12.96], [2.4, 4.18, 12.96], [2.88, 2.44, 12.96], [1.91, 5.91, 12.96], [0.96, 3.77, 13.95], [3.84, 0.31, 13.95], [1.44, 0.98, 14.46], [3.35, 4.44, 14.46], [4.8, 4.03, 15.45], [4.8, 0.57, 15.45], [0.48, 5.76, 15.45], [4.31, 2.3, 15.45], [3.35, 0.16, 16.45], [1.44, 3.63, 16.45], [3.84, 4.3, 16.95], [0.96, 0.83, 16.95], [2.4, 0.43, 17.95], [2.4, 3.89, 17.95], [2.88, 2.16, 17.95], [1.91, 5.62, 17.95], [0.96, 3.48, 18.94], [3.84, 0.02, 18.94], [1.44, 0.69, 19.45], [3.35, 4.15, 19.45], [4.8, 3.75, 20.44], [4.8, 0.29, 20.44], [0.48, 5.48, 20.44], [4.31, 2.02, 20.44], [3.33, 6.81, 21.41], [1.47, 3.34, 21.42], [3.86, 4.01, 21.96], [0.94, 0.55, 21.95], [2.38, 0.13, 22.94], [2.42, 3.59, 22.94], [2.89, 1.86, 22.95], [1.91, 5.32, 22.94], [0.93, 3.16, 23.84], [3.86, 6.63, 23.84], [1.41, 0.39, 24.48], [3.38, 3.84, 24.48], [0.09, 3.38, 25.39], [4.71, 6.84, 25.4], [0.58, 5.14, 25.42], [4.22, 1.68, 25.4], [3.24, 6.22, 26.2], [1.56, 2.76, 26.19], [4.02, 1.27, 45.28], [0.78, 4.73, 45.28], [2.37, 5.72, 44.41], [2.43, 2.26, 44.41], [0.05, 3.98, 44.58], [4.74, 0.52, 44.58], [3.54, 4.0, 44.65], [1.25, 0.54, 44.66], [0.62, 3.15, 43.74], [4.18, 6.61, 43.75], [1.73, 5.4, 42.5], [3.07, 1.94, 42.51], [0.01, 2.89, 41.77], [4.78, 6.36, 41.77], [2.4, 1.15, 41.74], [2.39, 4.61, 41.73], [1.12, 1.15, 41.76], [3.68, 4.62, 41.76], [3.04, 0.37, 40.95], [1.75, 3.83, 40.95], [4.14, 2.58, 39.8], [0.65, 6.05, 39.8], [2.4, 0.11, 38.99], [2.4, 3.57, 38.99], [4.79, 5.31, 38.98], [0.01, 1.84, 38.99], [3.49, 5.3, 38.98], [1.3, 1.84, 38.99], [0.66, 4.56, 38.17], [4.15, 1.1, 38.17], [1.74, 6.7, 37.05], [3.05, 3.25, 37.05], [0.0, 4.23, 36.24], [0.0, 0.77, 36.24], [2.39, 2.51, 36.23], [2.41, 5.96, 36.24], [1.1, 2.5, 36.23], [3.69, 5.96, 36.24], [3.05, 1.76, 35.42], [1.75, 5.22, 35.42], [4.14, 3.9, 34.3], [0.65, 0.45, 34.3], [2.4, 1.43, 33.49], [2.4, 4.89, 33.49], [4.79, 6.63, 33.49], [0.01, 3.16, 33.49], [3.49, 6.62, 33.48], [1.3, 3.16, 33.49], [0.66, 5.88, 32.67], [4.15, 2.42, 32.67], [1.75, 1.17, 31.51], [3.05, 4.63, 31.51], [4.79, 5.58, 30.72], [0.0, 2.12, 30.72], [2.4, 3.85, 30.72], [2.4, 0.39, 30.72], [1.11, 3.85, 30.73], [3.69, 0.39, 30.73], [3.05, 3.08, 29.93], [1.75, 6.54, 29.94], [4.1, 5.29, 28.75], [0.7, 1.82, 28.76], [2.39, 2.82, 27.95], [2.41, 6.28, 27.95], [0.02, 1.08, 27.98], [4.78, 4.54, 27.97], [3.54, 1.1, 28.0], [1.26, 4.56, 28.0], [0.67, 0.29, 27.16], [4.13, 3.75, 27.15]], "largest_force_eV_per_A": 0.193}, "run_times": ["structure search with the learned potential PET-MAD and D3 (134 atoms): 602 s on 16 vCPUs (Intel Xeon).", "r²SCAN+rVV10 potentials and edges of a bulk crystal in our DFT code, 2 runs (8 to 10 atoms): 5 to 9 s each on 16 vCPUs (AMD EPYC).", "HSE06 band edges of a bulk crystal in our DFT code, 2 runs (8 to 10 atoms): 7 to 10 s each on 16 vCPUs (AMD EPYC, Intel Xeon).", "r²SCAN+rVV10 relaxation of a slab in our DFT code, 7 runs (64 to 134 atoms): 65 to 399 s each on 16 vCPUs (Intel Xeon).", "r²SCAN+rVV10 single point of a slab in our DFT code, 7 runs (64 to 134 atoms): 33 to 178 s each on 16 vCPUs (AMD EPYC, Intel Xeon)."]}